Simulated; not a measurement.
{"material": "Pm-3m Sc₃InN(110) on F-43m GaP(110)", "family": "metals on semiconductors and insulators", "design": {"substrate": "GaP", "film": "Sc3InN", "fit": 1}, "method": "One abrupt interface between two stoichiometric slabs in vacuum, at 0 K, with the film strained to the substrate. Indices are on the axes of each space group's standard setting. Each crystal was relaxed beforehand in r²SCAN+rVV10 in VASP. The learned potential PET-MAD ranked its faces and endings, and with D3 chose the arrangement, and but for magnetic metals and some other magnets set the film's thinning and inner displacements and each slab's far face, which DFT holds as they are. r²SCAN+rVV10 in our DFT code (PAW, 480 eV, dipole correction) relaxed up to 6 Å on each side of the interface, and the same atoms of each slab alone, for up to three pairs of endings. The values are those of the pair with the highest work of separation less the cost of its two cuts, which is the potential's less what the bare slabs gain in DFT. Band edges are those of the unstrained bulk crystals in HSE06, plus any spin–orbit shift from r²SCAN in VASP, lined up by the atoms' potentials in each slab's middle, and followed to the interface along any field there.", "check_against_measurements": {"summary": "The barriers were compared with published measurements on 249 pairs, whatever face was measured and with a pair's two barriers related by its measured gap, and were 0.45 eV off for electrons and 0.53 for holes (root mean square), with the largest misses on wide gaps. Their differences between two substrates under one metal beat predicting none, though for electrons only narrowly without the gaps of over 5 eV, but those between two metals on one substrate didn't: they were 0.44 eV off against 0.38, though 70% of those measured at 0.2 eV or more had the right sign. The works were compared with those of 62 pairs, mostly from liquid drops on ceramics or glass and then raised by 28% (the median by which the solid metals' calculated surface energies exceed their liquids' measured surface tensions), and were 0.76 J/m² too high on average, most of all on nitrides, SiC and diamond, and their differences were worse than predicting none (1.04 against 0.54 J/m²). The dipole is unchecked. Where two metals' barriers were calculated to differ by 0.65 eV or more, the measured difference was typically a third of that, so a ranking of metals is the calculation's, and may not hold in real contacts. The 25 electron barriers that were calculated at 0.6 eV or less, with 1.5 eV or more for holes, were 0.5 eV too low on average. About a fifth of the library was added after this comparison: most of its magnets, ordered alloys and semimetals, every crystal of over 24 atoms, and those with Pr, Nd or a noble gas. Eleven electron barriers with those metals, seven of them Cr's, were then 0.77 eV off, or 0.43 without Cr on BN, which was 2.2 eV too low. Three more were stopped unfinished.", "properties": {"electron barrier": {"bar": "missed, with an error in a change of substrate of 0.63 eV, against a bar of 0.40 and 1.31 for predicting no change", "least_change_taken_as_resolved": "0.65 eV"}, "hole barrier": {"bar": "missed, with an error in a change of substrate of 0.80 eV, against a bar of 0.40 and 1.71 for predicting no change", "least_change_taken_as_resolved": "0.8 eV"}}, "failed": {"a barrier's change between two metals on one substrate": "an error of 0.44 eV, against a bar of 0.40 and 0.38 for predicting no change", "work of separation": "an error in a change of 1.04 J/m², against a bar of 0.45 and 0.54 for predicting no change"}}, "known_limit": "Against measurements of liquid metals on crystals with a gap, this method's works of separation did worse than predicting no change. They are those of ideal, clean faces, and can be many times the measured ones, above all on diamond, SiC and nitrides. Our DFT code often warns that a k-mesh, which is shifted off Γ, lacks the crystal's symmetry. For 107 bulk crystals with that warning, the HSE06 gaps were within 0.1 eV of VASP's. Its effect on the slabs is untested.", "warnings": ["Nothing tests how far the two crystals would react in time, or whether this interface could be grown. Other faces, endings or oxygen contents can give very different values."], "caution": "Some of these results are doubtful; see the notes after them.", "substrate": {"formula": "GaP", "space_group": "F-43m", "lattice_lengths_A": [5.434, 5.434, 5.434], "face": "(110)", "cells_in_the_ending": 1, "outer_planes_before_relaxing": "GaP, GaP at 1.9 Å", "on_the_relaxed_bare_face": "each element's outermost atom lies at a depth of 0.0 Å for P and 0.6 Å for Ga", "hse06_gap_eV": 2.21, "r2scan_rvv10_gap_without_spin_orbit_coupling_eV": 1.79, "spin_orbit_coupling_included": true, "bare_ionisation_energy_eV": 5.75, "bare_electron_affinity_eV": 3.53}, "film": {"formula": "Sc3InN", "space_group": "Pm-3m", "lattice_lengths_A": [4.453, 4.453, 4.453], "face": "(110)", "cells_in_the_ending": 1, "outer_planes_before_relaxing": "Sc, ScInN at 1.6 Å (the cut goes through a plane of Sc₂, and leaves it partly filled, with Sc)", "on_the_relaxed_bare_face": "each element's outermost atom lies at a depth of 0.0 Å for Sc, 1.4 Å for N and 1.4 Å for In", "note": "The lattice lengths are the unstrained crystal's, and the bare levels the strained film's.", "bare_work_function_eV": 2.89}, "fit": "3 cells of Sc₃InN(110) on 4 of GaP(110), with [1-11] along [1-10], in 83.5 Å² and 140 atoms; the film is strained by −0.4% and −0.4% in the plane and +0.3% along its normal", "values": {"electron_barrier_eV": 1.13, "hole_barrier_eV": 1.08, "work_of_separation_J_per_m2": 1.81, "shortest_distance_across_A": 2.5, "interface_dipole_eV": -1.78}, "standard_errors": {}, "definitions": {"electron_barrier_eV": "The substrate's conduction edge less the Fermi level.", "hole_barrier_eV": "The Fermi level less the substrate's valence edge.", "work_of_separation_J_per_m2": "The energy to part the interface into two relaxed slabs, with the film still strained.", "shortest_distance_across_A": "The shortest distance between an atom of the substrate and one of the film.", "interface_dipole_eV": "How far joining raises the film's levels against the substrate's, from where a common vacuum level puts them."}, "search": ["the learned potential PET-MAD, with D3's dispersion, relaxed 32 placings, and has a work of separation of 1.76 J/m² for this one", "GaP ends, before relaxing and in one cell of its face, in GaP, GaP at 1.9 Å", "Sc₃InN ends, before relaxing and in one cell of its face, in Sc, ScInN at 1.6 Å (the cut goes through a plane of Sc₂, and leaves it partly filled, with Sc)"], "other_endings": [], "bonding": "shortest distance across 2.50 Å (Sc–P, the film's atom first); contacts within 1.17 times their covalent radii and 0.7 Å of both atoms' shortest: Sc–P 9.6 per nm² at 2.50–3.05 Å, Sc–Ga 9.6 per nm² at 2.55–3.25 Å, In–Ga 1.2 per nm² at 2.98 Å", "structure": {"cell_A": [[7.685, 0.0, 0.0], [0.0, 10.869, 0.0], [0.0, 0.0, 44.8]], "symbols": "Ga P Ga P Ga P Ga P Ga P Ga P Ga P Ga P Ga P Ga P Ga P Ga P Ga P Ga P Ga P Ga P Ga P Ga P Ga P Ga P Ga P Ga P Ga P Ga P Ga P Ga P Ga P Ga P Ga P Ga P Ga P Ga P Ga P Ga P Ga P Ga P Ga P Ga P Ga P Ga P Sc Sc In N Sc Sc Sc In N Sc Sc Sc In N Sc Sc Sc In N Sc Sc Sc In N Sc Sc Sc In N Sc Sc Sc In N Sc Sc Sc In N Sc Sc Sc In N Sc Sc Sc In N Sc Sc Sc In N Sc Sc Sc In N Sc", "substrate_atoms": 80, "positions_from_the_learned_potential_A": [[1.92, 2.34, 7.41], [7.68, 1.2, 6.81], [7.68, 0.0, 8.86], [1.92, 4.08, 8.95], [1.92, 2.7, 10.88], [7.68, 1.34, 10.84], [0.0, 0.0, 12.77], [1.92, 4.08, 12.77], [1.92, 2.72, 14.7], [0.0, 1.36, 14.7], [0.0, 0.0, 16.62], [1.92, 4.08, 16.62], [1.92, 2.72, 18.54], [0.0, 1.36, 18.54], [0.02, 0.02, 20.54], [1.9, 4.11, 20.42], [1.93, 2.85, 22.38], [0.07, 1.35, 22.63], [7.59, 10.46, 24.64], [1.91, 4.07, 24.46], [1.92, 7.77, 7.41], [7.68, 6.64, 6.81], [7.68, 5.44, 8.86], [1.92, 9.51, 8.95], [1.92, 8.14, 10.88], [7.68, 6.77, 10.84], [0.0, 5.43, 12.77], [1.92, 9.51, 12.77], [1.92, 8.15, 14.7], [0.0, 6.79, 14.7], [0.0, 5.43, 16.62], [1.92, 9.51, 16.62], [1.92, 8.15, 18.54], [0.0, 6.79, 18.54], [0.01, 5.45, 20.4], [1.91, 9.46, 20.55], [1.92, 8.05, 22.47], [7.63, 6.73, 22.34], [7.41, 5.44, 24.31], [1.89, 9.14, 24.59], [5.76, 2.34, 7.41], [3.84, 1.2, 6.81], [3.84, 0.0, 8.86], [5.76, 4.08, 8.95], [5.77, 2.7, 10.88], [3.84, 1.34, 10.84], [3.84, 0.0, 12.77], [5.76, 4.08, 12.77], [5.76, 2.72, 14.7], [3.84, 1.36, 14.7], [3.84, 0.0, 16.62], [5.76, 4.08, 16.62], [5.76, 2.72, 18.54], [3.84, 1.36, 18.54], [3.83, 10.81, 20.39], [5.79, 4.11, 20.41], [5.82, 2.75, 22.29], [3.83, 1.52, 22.1], [4.19, 0.67, 24.14], [5.63, 3.79, 24.42], [5.76, 7.77, 7.41], [3.84, 6.64, 6.81], [3.84, 5.44, 8.86], [5.76, 9.51, 8.95], [5.77, 8.14, 10.88], [3.84, 6.77, 10.84], [3.84, 5.43, 12.77], [5.76, 9.51, 12.77], [5.76, 8.15, 14.7], [3.84, 6.79, 14.7], [3.84, 5.43, 16.62], [5.76, 9.51, 16.62], [5.76, 8.15, 18.54], [3.84, 6.79, 18.54], [3.83, 5.42, 20.46], [5.78, 9.52, 20.42], [5.7, 8.08, 22.26], [3.83, 6.66, 22.47], [3.97, 5.53, 24.64], [5.62, 9.49, 24.04], [1.7, 0.97, 37.99], [6.6, 0.23, 36.83], [1.49, 9.27, 36.63], [0.38, 1.9, 36.71], [4.06, 10.17, 35.32], [1.52, 1.1, 35.04], [1.6, 9.2, 33.57], [6.68, 0.17, 33.59], [2.87, 0.15, 33.57], [1.6, 1.05, 32.01], [4.16, 10.1, 32.01], [6.78, 0.13, 30.39], [1.58, 9.21, 30.43], [0.33, 1.96, 30.44], [4.13, 10.22, 28.94], [1.65, 1.2, 28.69], [1.4, 9.35, 27.2], [6.66, 0.29, 27.27], [2.9, 0.07, 27.43], [4.12, 9.81, 26.0], [4.27, 4.59, 37.99], [1.48, 3.85, 36.83], [4.05, 2.03, 36.63], [2.94, 5.53, 36.71], [6.63, 2.93, 35.32], [4.08, 4.73, 35.04], [4.16, 1.95, 33.57], [1.56, 3.79, 33.59], [5.43, 3.77, 33.57], [4.16, 4.67, 32.01], [6.72, 2.86, 32.01], [1.56, 3.77, 30.5], [4.16, 1.97, 30.48], [2.83, 5.58, 30.5], [6.67, 2.89, 28.81], [4.04, 4.65, 28.85], [4.2, 2.2, 26.73], [1.5, 3.9, 27.42], [5.35, 3.79, 27.54], [0.03, 2.44, 25.26], [6.83, 8.21, 37.99], [4.04, 7.47, 36.83], [6.61, 5.65, 36.63], [5.5, 9.15, 36.71], [1.5, 6.55, 35.32], [6.64, 8.35, 35.04], [6.72, 5.57, 33.57], [4.12, 7.41, 33.59], [0.31, 7.39, 33.57], [6.72, 8.29, 32.01], [1.6, 6.48, 32.01], [4.14, 7.38, 30.45], [6.68, 5.58, 30.45], [5.44, 9.2, 30.43], [1.47, 6.5, 28.92], [6.6, 8.29, 28.68], [6.5, 5.52, 26.97], [4.01, 7.3, 27.44], [0.33, 7.4, 27.39], [1.57, 6.64, 25.81]], "relaxed_positions_A": [[1.92, 2.34, 7.41], [7.68, 1.2, 6.81], [7.68, 0.0, 8.86], [1.92, 4.08, 8.95], [1.92, 2.7, 10.88], [7.68, 1.34, 10.84], [0.0, 0.0, 12.77], [1.92, 4.08, 12.77], [1.92, 2.72, 14.7], [0.0, 1.36, 14.7], [0.0, 0.0, 16.62], [1.92, 4.08, 16.62], [1.92, 2.72, 18.54], [0.0, 1.36, 18.54], [0.02, 0.01, 20.54], [1.91, 4.1, 20.43], [1.93, 2.85, 22.4], [0.08, 1.35, 22.59], [7.68, 10.57, 24.6], [1.83, 4.05, 24.46], [1.92, 7.77, 7.41], [7.68, 6.64, 6.81], [7.68, 5.44, 8.86], [1.92, 9.51, 8.95], [1.92, 8.14, 10.88], [7.68, 6.77, 10.84], [0.0, 5.43, 12.77], [1.92, 9.51, 12.77], [1.92, 8.15, 14.7], [0.0, 6.79, 14.7], [0.0, 5.43, 16.62], [1.92, 9.51, 16.62], [1.92, 8.15, 18.54], [0.0, 6.79, 18.54], [0.02, 5.46, 20.43], [1.91, 9.46, 20.54], [1.92, 8.06, 22.48], [7.63, 6.74, 22.38], [7.39, 5.42, 24.33], [1.96, 9.2, 24.6], [5.76, 2.34, 7.41], [3.84, 1.2, 6.81], [3.84, 0.0, 8.86], [5.76, 4.08, 8.95], [5.77, 2.7, 10.88], [3.84, 1.34, 10.84], [3.84, 0.0, 12.77], [5.76, 4.08, 12.77], [5.76, 2.72, 14.7], [3.84, 1.36, 14.7], [3.84, 0.0, 16.62], [5.76, 4.08, 16.62], [5.76, 2.72, 18.54], [3.84, 1.36, 18.54], [3.83, 10.81, 20.41], [5.8, 4.11, 20.42], [5.82, 2.73, 22.3], [3.84, 1.5, 22.14], [4.19, 0.65, 24.19], [5.58, 3.81, 24.39], [5.76, 7.77, 7.41], [3.84, 6.64, 6.81], [3.84, 5.44, 8.86], [5.76, 9.51, 8.95], [5.77, 8.14, 10.88], [3.84, 6.77, 10.84], [3.84, 5.43, 12.77], [5.76, 9.51, 12.77], [5.76, 8.15, 14.7], [3.84, 6.79, 14.7], [3.84, 5.43, 16.62], [5.76, 9.51, 16.62], [5.76, 8.15, 18.54], [3.84, 6.79, 18.54], [3.84, 5.42, 20.47], [5.77, 9.51, 20.44], [5.71, 8.1, 22.31], [3.84, 6.69, 22.44], [3.94, 5.54, 24.6], [5.7, 9.51, 24.12], [1.68, 0.98, 38.03], [6.58, 0.24, 36.88], [1.46, 9.28, 36.67], [0.36, 1.92, 36.76], [4.04, 10.19, 35.36], [1.49, 1.12, 35.08], [1.57, 9.21, 33.61], [6.66, 0.18, 33.63], [2.84, 0.16, 33.62], [1.57, 1.06, 32.06], [4.13, 10.11, 32.06], [6.75, 0.15, 30.43], [1.56, 9.22, 30.47], [0.3, 1.98, 30.49], [4.11, 10.21, 28.98], [1.61, 1.18, 28.76], [1.43, 9.33, 27.24], [6.65, 0.28, 27.33], [2.92, 0.12, 27.45], [4.15, 9.78, 26.06], [4.24, 4.6, 38.03], [1.45, 3.86, 36.88], [4.03, 2.04, 36.67], [2.92, 5.54, 36.76], [6.6, 2.94, 35.36], [4.06, 4.74, 35.08], [4.13, 1.96, 33.61], [1.53, 3.8, 33.63], [5.4, 3.78, 33.62], [4.14, 4.68, 32.06], [6.7, 2.87, 32.06], [1.55, 3.78, 30.55], [4.14, 1.98, 30.51], [2.82, 5.59, 30.54], [6.67, 2.91, 28.85], [4.06, 4.66, 28.87], [4.17, 2.1, 26.82], [1.51, 3.9, 27.51], [5.35, 3.78, 27.54], [-0.08, 2.52, 25.41], [6.8, 8.22, 38.03], [4.02, 7.48, 36.88], [6.59, 5.66, 36.67], [5.48, 9.16, 36.76], [1.48, 6.56, 35.36], [6.62, 8.36, 35.08], [6.69, 5.59, 33.61], [4.1, 7.42, 33.63], [0.28, 7.4, 33.62], [6.7, 8.3, 32.06], [1.57, 6.49, 32.06], [4.12, 7.4, 30.49], [6.66, 5.59, 30.5], [5.41, 9.22, 30.48], [1.47, 6.5, 28.93], [6.61, 8.29, 28.74], [6.51, 5.58, 27.01], [3.98, 7.31, 27.51], [0.29, 7.38, 27.39], [1.57, 6.66, 25.8]], "largest_force_eV_per_A": 0.025}, "notes_on_the_results": {"warnings": ["The crystals have begun to react or mix, and the values include that. These atoms have lost at least half of their shortest bonds to their own crystal, and are bonded to the other: 1 Sc of Sc₃InN (from N to P)."]}, "run_times": ["structure search with the learned potential PET-MAD and D3 (140 atoms): 344 s on 16 vCPUs (AMD EPYC).", "r²SCAN+rVV10 potentials and edges of a bulk crystal in our DFT code (2 atoms): 3 s on 16 vCPUs (AMD EPYC).", "HSE06 band edges of a bulk crystal in our DFT code (2 atoms): 8 s on 16 vCPUs (Intel Xeon).", "r²SCAN+rVV10 relaxation of a slab in our DFT code, 3 runs (60 to 140 atoms): 39 to 267 s each on 16 vCPUs (Intel Xeon).", "r²SCAN+rVV10 single point of a slab in our DFT code, 3 runs (60 to 140 atoms): 74 to 496 s each on 16 vCPUs (AMD EPYC, Intel Xeon)."]}